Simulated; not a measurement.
{"material": "C2/m CoGe(001) on P-4m2 AlInP₂(001) [zincblende (100)]", "family": "metals on semiconductors and insulators", "design": {"substrate": "AlInP2", "film": "CoGe", "fit": 1}, "method": "One abrupt interface between two stoichiometric slabs in vacuum, at 0 K, with the film strained to the substrate. Indices are on the axes of each space group's standard setting. Each crystal was relaxed beforehand in r²SCAN+rVV10 in VASP. The learned potential PET-MAD ranked its faces and endings, and with D3 chose the arrangement, and but for magnetic metals and some other magnets set the film's thinning and inner displacements and each slab's far face, which DFT holds as they are. r²SCAN+rVV10 in our DFT code (PAW, 480 eV, dipole correction) relaxed up to 6 Å on each side of the interface, and the same atoms of each slab alone, for up to three pairs of endings. The values are those of the pair with the highest work of separation less the cost of its two cuts, which is the potential's less what the bare slabs gain in DFT. That pair's bare film is then compared, by its shape, with a table, made once beforehand, of the substrates that this library's calculations relaxed for the same cut of its face. Here the most like of them lies clearly above the lowest in a cell that tiles this one, of those with no more paired anions. So the film is also started from that lowest slab, strained to fit, and relaxed and run in the same way as the search's. It ends 0.34 J/m² lower, so the work of separation, the film's bare levels and the dipole are that film's. Band edges are those of the unstrained bulk crystals in HSE06, plus any spin–orbit shift, lined up by the atoms' potentials in each slab's middle, and followed to the interface along any field there. The spin–orbit shifts of AlInP₂ are from r²SCAN in VASP.", "check_against_measurements": {"summary": "The barriers were compared with published measurements on 249 pairs, whatever face was measured and with a pair's two barriers related by its measured gap, and were 0.45 eV off for electrons and 0.53 for holes (root mean square), with the largest misses on wide gaps. Their differences between two substrates under one metal beat predicting none, though for electrons only narrowly without the gaps of over 5 eV, but those between two metals on one substrate didn't: they were 0.44 eV off against 0.38, though 70% of those measured at 0.2 eV or more had the right sign. The works were compared with those of 62 pairs, mostly from liquid drops on ceramics or glass and then raised by 28% (the median by which the solid metals' calculated surface energies exceed their liquids' measured surface tensions), and were 0.76 J/m² too high on average, most of all on nitrides, SiC and diamond, and their differences were worse than predicting none (1.04 against 0.54 J/m²). The dipole is unchecked. Where two metals' barriers were calculated to differ by 0.65 eV or more, the measured difference was typically a third of that, so a ranking of metals is the calculation's, and may not hold in real contacts. The 25 electron barriers that were calculated at 0.6 eV or less, with 1.5 eV or more for holes, were 0.5 eV too low on average. About a fifth of the library was added after this comparison: most of its magnets, ordered alloys and semimetals, every crystal of over 24 atoms, and those with Pr, Nd or a noble gas. Eleven electron barriers with those metals, seven of them Cr's, were then 0.77 eV off, or 0.43 without Cr on BN, which was 2.2 eV too low. Three more were stopped unfinished.", "properties": {"electron barrier": {"bar": "missed, with an error in a change of substrate of 0.63 eV, against a bar of 0.40 and 1.31 for predicting no change", "least_change_taken_as_resolved": "0.65 eV"}, "hole barrier": {"bar": "missed, with an error in a change of substrate of 0.80 eV, against a bar of 0.40 and 1.71 for predicting no change", "least_change_taken_as_resolved": "0.8 eV"}}, "failed": {"a barrier's change between two metals on one substrate": "an error of 0.44 eV, against a bar of 0.40 and 0.38 for predicting no change", "work of separation": "an error in a change of 1.04 J/m², against a bar of 0.45 and 0.54 for predicting no change"}}, "known_limit": "Against measurements of liquid metals on crystals with a gap, this method's works of separation did worse than predicting no change. They are those of ideal, clean faces, and can be many times the measured ones, above all on diamond, SiC and nitrides.", "warnings": ["Under this face, AlInP₂'s ordered cell has planes with unlike shares of In and Al, where a random alloy's are alike. So its bare levels and the values belong to this ordering and ending, and needn't be the alloy's.", "AlInP₂ is a small ordered cell, which stands for a crystal whose mixed atoms are usually disordered. Its gap and band edges may differ from a random one's by a few tenths of an eV.", "Nothing tests how far the two crystals would react in time, or whether this interface could be grown. Other faces, endings or oxygen contents can give very different values."], "caution": "Some of these results are doubtful; see the notes after them.", "substrate": {"formula": "AlInP2", "space_group": "P-4m2", "lattice_lengths_A": [4.0, 4.0, 5.688], "face": "(001)", "cells_in_the_ending": 2, "outer_planes_before_relaxing": "In, P₂ at 1.5 Å, Al₂ at 2.8 Å", "on_the_relaxed_bare_face": "each element's outermost atom lies at a depth of 0.0 Å for In, 0.3 Å for P and 1.7 Å for Al", "hse06_gap_eV": 2.19, "r2scan_rvv10_gap_without_spin_orbit_coupling_eV": 1.84, "spin_orbit_coupling_included": true, "bare_ionisation_energy_eV": 5.25, "bare_electron_affinity_eV": 3.06}, "film": {"formula": "CoGe", "space_group": "C2/m", "lattice_lengths_A": [11.555, 3.704, 4.861], "face": "(001)", "cells_in_the_ending": 1, "outer_planes_before_relaxing": "Co, Ge at 0.9 Å, CoGe at 1.5 Å, Co at 2.4 Å", "on_the_relaxed_bare_face": "each element's outermost atom lies at a depth of 0.0 Å for Co and 0.7 Å for Ge", "note": "The lattice lengths are the unstrained crystal's, and the bare levels the strained film's.", "bare_work_function_eV": 4.2}, "fit": "3 cells of CoGe(001) on 4 of AlInP₂(001), with [130] along [010], in 64.0 Å² and 136 atoms; the film is strained by +1.8% and −2.1% in the plane and +0.1% along its normal", "values": {"electron_barrier_eV": 1.21, "hole_barrier_eV": 0.98, "work_of_separation_J_per_m2": 2.32, "shortest_distance_across_A": 2.23, "interface_dipole_eV": -0.07}, "standard_errors": {}, "definitions": {"electron_barrier_eV": "The substrate's conduction edge less the Fermi level.", "hole_barrier_eV": "The Fermi level less the substrate's valence edge.", "work_of_separation_J_per_m2": "The energy to part the interface into two relaxed slabs, with the film still strained.", "shortest_distance_across_A": "The shortest distance between an atom of the substrate and one of the film.", "interface_dipole_eV": "How far joining raises the film's levels against the substrate's, from where a common vacuum level puts them."}, "search": ["the learned potential PET-MAD, with D3's dispersion, relaxed 30 placings of 3 pairs of endings, and has a work of separation of 2.65 J/m² for this one, against its own bare slabs", "AlInP₂(001) is made neutral by a partly filled outer plane, and ends, before relaxing and in 2 cells of its face, in In, P₂ at 1.5 Å, Al₂ at 2.8 Å", "CoGe ends, before relaxing and in one cell of its face, in Co, Ge at 0.9 Å, CoGe at 1.5 Å, Co at 2.4 Å", "AlInP₂'s indices are on its ordered cell's axes, and its (001) is the (100) face of its parent zincblende"], "other_endings": ["with CoGe ending in CoGe, Ge at 0.7 Å, Co at 1.6 Å, Ge at 2.4 Å, the search's own cells rank 1.29 J/m² behind in the same DFT, and that pair was taken no further", "with CoGe ending in Ge, CoGe at 0.6 Å, Co at 1.5 Å, CoGe at 2.5 Å, the search's own cells rank 1.48 J/m² behind in the same DFT, and that pair was taken no further"], "bonding": "shortest distance across 2.23 Å (Co–P, the film's atom first); contacts within 1.17 times their covalent radii and 0.7 Å of both atoms' shortest: Co–P 9.4 per nm² at 2.23–2.60 Å, Co–In 6.3 per nm² at 2.57–2.82 Å, Ge–In 6.3 per nm² at 2.72–3.02 Å, Co–Al 1.6 per nm² at 2.72 Å", "structure": {"cell_A": [[0.0, 7.999, 0.0], [-7.999, 0.0, 0.0], [0.0, 0.0, 50.4]], "symbols": "In P P Al Al P P In In P P Al Al P P In In P P Al Al P P In In P P Al Al P P In In P P Al Al P P In In P P Al Al P P In In P P Al Al P P In In P P Al Al P P In Ge Ge Co Co Co Ge Ge Co Ge Ge Co Co Co Ge Ge Co Ge Ge Co Co Co Ge Ge Co Ge Ge Co Co Co Ge Ge Co Ge Ge Co Co Co Ge Ge Co Ge Ge Co Co Co Ge Ge Co Ge Ge Co Co Co Ge Ge Co Ge Ge Co Co Co Ge Ge Co Ge Ge Co Co Co Ge Ge Co", "substrate_atoms": 64, "positions_from_the_learned_potential_A": [[-0.0, 0.01, 7.65], [-0.0, 5.65, 7.95], [-0.0, 2.36, 7.95], [-6.0, 2.0, 9.31], [-6.0, 6.0, 9.31], [-5.98, 4.0, 10.63], [-2.02, 4.0, 10.63], [0.0, 0.0, 12.18], [0.0, 4.0, 12.18], [-0.0, 6.0, 13.73], [0.0, 2.0, 13.73], [-6.0, 2.0, 15.02], [-6.0, 6.0, 15.02], [-6.0, 4.0, 16.32], [-2.0, 4.0, 16.32], [0.0, 0.0, 17.87], [0.0, 4.0, 17.87], [-0.0, 6.0, 19.42], [0.0, 2.0, 19.42], [-6.0, 2.0, 20.71], [-6.0, 6.0, 20.71], [-6.0, 4.0, 22.0], [-2.0, 4.0, 22.0], [-7.98, 7.95, 23.58], [-7.99, 3.97, 23.53], [-7.97, 5.91, 25.11], [-7.96, 2.0, 25.08], [-5.95, 1.98, 26.42], [-6.02, 6.02, 26.48], [-5.45, 4.17, 27.87], [-2.09, 3.96, 27.64], [-7.78, 3.0, 28.37], [-4.0, 4.01, 7.65], [-4.0, 1.65, 7.95], [-4.0, 6.36, 7.95], [-2.0, 6.0, 9.31], [-2.0, 2.0, 9.31], [-1.98, 8.0, 10.63], [-6.02, 0.0, 10.63], [-4.0, 4.0, 12.18], [-4.0, 0.0, 12.18], [-4.0, 2.0, 13.73], [-4.0, 6.0, 13.73], [-2.0, 6.0, 15.02], [-2.0, 2.0, 15.02], [-2.0, 0.0, 16.32], [-6.0, 0.0, 16.32], [-4.0, 4.0, 17.87], [-4.0, 0.0, 17.87], [-4.0, 2.0, 19.42], [-4.0, 6.0, 19.42], [-2.0, 6.0, 20.71], [-2.0, 2.0, 20.71], [-2.0, 0.0, 22.0], [-6.0, 0.0, 22.0], [-4.02, 4.08, 23.57], [-4.01, 0.01, 23.53], [-4.04, 2.02, 25.05], [-4.01, 6.09, 25.15], [-1.97, 5.96, 26.4], [-2.03, 2.02, 26.29], [-1.86, 0.03, 27.56], [-6.67, 0.01, 27.72], [-4.16, 0.24, 28.56], [-3.5, 3.38, 42.75], [-7.01, 2.54, 42.1], [-6.63, 0.25, 41.97], [-4.84, 2.05, 41.41], [-0.47, 1.08, 40.37], [-5.47, 4.08, 40.32], [-6.13, 0.75, 39.7], [-4.55, 2.33, 38.92], [-0.28, 1.27, 38.0], [-6.23, 3.31, 37.55], [-5.92, 0.95, 37.33], [-4.23, 2.64, 36.5], [-7.88, 1.67, 35.67], [-4.9, 4.64, 35.45], [-5.54, 1.34, 34.96], [-3.91, 2.91, 34.07], [-7.77, 1.93, 33.23], [-5.64, 3.91, 32.75], [-5.44, 1.55, 32.56], [-3.7, 3.23, 31.64], [-7.49, 2.37, 30.89], [-6.81, 0.03, 30.84], [-5.21, 2.15, 30.28], [-3.67, 3.49, 29.13], [-6.17, 6.05, 42.75], [-1.68, 5.21, 42.1], [-1.3, 2.91, 41.97], [-7.5, 4.71, 41.41], [-3.13, 3.75, 40.37], [-0.14, 6.74, 40.32], [-0.8, 3.42, 39.7], [-7.21, 5.0, 38.92], [-2.94, 3.93, 38.0], [-0.9, 5.98, 37.55], [-0.59, 3.62, 37.33], [-6.9, 5.31, 36.5], [-2.55, 4.33, 35.67], [-7.57, 7.3, 35.45], [-0.21, 4.0, 34.96], [-6.58, 5.6, 34.11], [-2.33, 4.47, 33.18], [-0.23, 6.63, 32.81], [-7.99, 4.28, 32.59], [-6.2, 5.93, 31.72], [-1.99, 4.73, 30.79], [-1.84, 2.34, 30.35], [-7.69, 4.88, 30.33], [-6.08, 6.31, 29.15], [-0.84, 0.71, 42.75], [-4.34, 7.87, 42.1], [-3.97, 5.58, 41.97], [-2.17, 7.38, 41.41], [-5.8, 6.41, 40.37], [-2.81, 1.41, 40.32], [-3.46, 6.09, 39.7], [-1.88, 7.67, 38.92], [-5.61, 6.6, 38.0], [-3.57, 0.65, 37.55], [-3.25, 6.29, 37.33], [-1.56, 7.98, 36.5], [-5.22, 7.0, 35.67], [-2.23, 1.97, 35.45], [-2.87, 6.67, 34.96], [-1.31, 0.31, 34.08], [-4.95, 7.17, 33.3], [-3.06, 1.17, 32.61], [-2.58, 6.79, 32.59], [-1.01, 0.55, 31.65], [-4.47, 7.62, 31.03], [-4.27, 5.32, 30.47], [-1.98, 6.99, 30.25], [-0.38, 0.51, 29.15]], "relaxed_positions_A": [[-0.0, 0.01, 7.65], [-0.0, 5.65, 7.95], [-0.0, 2.36, 7.95], [-6.0, 2.0, 9.31], [-6.0, 6.0, 9.31], [-5.98, 4.0, 10.63], [-2.02, 4.0, 10.63], [0.0, 0.0, 12.18], [0.0, 4.0, 12.18], [0.0, 6.0, 13.73], [0.0, 2.0, 13.73], [-6.0, 2.0, 15.02], [-6.0, 6.0, 15.02], [-6.0, 4.0, 16.32], [-2.0, 4.0, 16.32], [0.0, 0.0, 17.87], [0.0, 4.0, 17.87], [0.0, 6.0, 19.42], [0.0, 2.0, 19.42], [-6.0, 2.0, 20.71], [-6.0, 6.0, 20.71], [-6.0, 4.0, 22.0], [-2.0, 4.0, 22.0], [-7.98, 7.94, 23.58], [-7.99, 3.97, 23.53], [-7.98, 5.91, 25.12], [-7.94, 1.99, 25.09], [-5.94, 1.95, 26.43], [-6.02, 5.99, 26.49], [-5.4, 4.15, 27.86], [-2.08, 3.91, 27.63], [-7.76, 3.0, 28.39], [-4.0, 4.01, 7.65], [-4.0, 1.65, 7.95], [-4.0, 6.36, 7.95], [-2.0, 6.0, 9.31], [-2.0, 2.0, 9.31], [-1.98, 8.0, 10.63], [-6.02, 0.0, 10.63], [-4.0, 4.0, 12.18], [-4.0, 0.0, 12.18], [-4.0, 2.0, 13.73], [-4.0, 6.0, 13.73], [-2.0, 6.0, 15.02], [-2.0, 2.0, 15.02], [-2.0, 0.0, 16.32], [-6.0, 0.0, 16.32], [-4.0, 4.0, 17.87], [-4.0, 0.0, 17.87], [-4.0, 2.0, 19.42], [-4.0, 6.0, 19.42], [-2.0, 6.0, 20.71], [-2.0, 2.0, 20.71], [-2.0, 0.0, 22.0], [-6.0, 0.0, 22.0], [-4.02, 4.07, 23.57], [-4.01, -0.01, 23.52], [-4.04, 2.0, 25.03], [-4.02, 6.08, 25.15], [-1.98, 5.95, 26.41], [-2.03, 1.99, 26.26], [-1.89, 0.02, 27.58], [-6.69, -0.03, 27.75], [-4.18, 0.26, 28.6], [-3.48, 3.41, 42.81], [-6.99, 2.57, 42.16], [-6.61, 0.28, 42.03], [-4.82, 2.08, 41.47], [-0.45, 1.11, 40.43], [-5.45, 4.11, 40.38], [-6.11, 0.78, 39.77], [-4.53, 2.37, 38.99], [-0.26, 1.3, 38.06], [-6.21, 3.34, 37.61], [-5.9, 0.99, 37.39], [-4.21, 2.68, 36.56], [-7.86, 1.7, 35.73], [-4.88, 4.67, 35.51], [-5.52, 1.37, 35.02], [-3.9, 2.92, 34.12], [-7.75, 1.95, 33.27], [-5.64, 3.92, 32.8], [-5.43, 1.56, 32.6], [-3.69, 3.26, 31.71], [-7.48, 2.36, 30.91], [-6.8, 0.04, 30.85], [-5.21, 2.21, 30.32], [-3.65, 3.5, 29.17], [-6.15, 6.08, 42.81], [-1.66, 5.24, 42.16], [-1.28, 2.95, 42.03], [-7.48, 4.75, 41.47], [-3.11, 3.78, 40.43], [-0.12, 6.78, 40.38], [-0.78, 3.45, 39.77], [-7.19, 5.03, 38.99], [-2.92, 3.97, 38.06], [-0.88, 6.01, 37.61], [-0.57, 3.65, 37.39], [-6.88, 5.34, 36.56], [-2.53, 4.37, 35.73], [-7.55, 7.34, 35.51], [-0.19, 4.04, 35.02], [-6.57, 5.64, 34.17], [-2.31, 4.5, 33.27], [-0.24, 6.64, 32.83], [-7.96, 4.3, 32.65], [-6.19, 5.95, 31.76], [-1.99, 4.78, 30.92], [-1.83, 2.38, 30.38], [-7.7, 4.85, 30.38], [-6.09, 6.27, 29.2], [-0.82, 0.75, 42.81], [-4.32, 7.91, 42.16], [-3.95, 5.61, 42.03], [-2.15, 7.41, 41.47], [-5.78, 6.45, 40.43], [-2.79, 1.44, 40.38], [-3.44, 6.12, 39.77], [-1.86, 7.7, 38.99], [-5.59, 6.63, 38.06], [-3.55, 0.68, 37.61], [-3.23, 6.32, 37.39], [-1.55, 8.01, 36.56], [-5.2, 7.03, 35.73], [-2.21, 2.0, 35.51], [-2.85, 6.7, 35.02], [-1.29, 0.35, 34.13], [-4.94, 7.2, 33.37], [-3.05, 1.19, 32.65], [-2.58, 6.82, 32.67], [-1.01, 0.58, 31.69], [-4.45, 7.63, 31.08], [-4.27, 5.33, 30.5], [-2.03, 7.02, 30.31], [-0.39, 0.49, 29.18]], "largest_force_eV_per_A": 0.017}, "notes_on_the_results": {"warnings": ["AlInP₂'s bare levels, and so the dipole, are those of its partly filled plane, and may be far from a real surface's. So may the line-up, where the crystals hardly bond.", "The joined cell has rearranged, moving an atom of In in AlInP₂ by 1.3 Å, and another search could end elsewhere.", "Alone, the slab of CoGe has rearranged, moving an atom of Co by 2.7 Å. Its bare levels are that slab's, and the work is measured against it.", "The joined cell is the search's own, and wasn't started again from the lower bare film, so it may not be the lowest. A lower one would have a higher work, and could have another line-up and dipole.", "The comparison with measurements had each search's own bare slabs and joined cell, so it doesn't test a work that is found this way."]}, "run_times": ["structure search with the learned potential PET-MAD and D3 (136 atoms): 462 s on 16 vCPUs (AMD EPYC).", "r²SCAN+rVV10 potentials and edges of a bulk crystal in our DFT code (4 atoms): 5 s on 16 vCPUs (AMD EPYC).", "HSE06 band edges of a bulk crystal in our DFT code (4 atoms): 7 s on 16 vCPUs (AMD EPYC).", "r²SCAN+rVV10 relaxation of a slab in our DFT code, 7 runs (64 to 136 atoms): 82 to 391 s each on 16 vCPUs (Intel Xeon).", "r²SCAN+rVV10 single point of a slab in our DFT code, 7 runs (64 to 136 atoms): 34 to 636 s each on 16 vCPUs (AMD EPYC, Intel Xeon).", "r²SCAN+rVV10 relaxation of the film that starts from the table's slab in our DFT code (72 atoms): 96 s on 16 vCPUs (Intel Xeon).", "r²SCAN+rVV10 single point of the film that starts from the table's slab in our DFT code (72 atoms): 118 s on 16 vCPUs (Intel Xeon).", "HSE06 band edges of AlInP₂, at listed points and over the zone, in our DFT code (4 atoms): 9 s on 16 vCPUs (AMD EPYC)."]}